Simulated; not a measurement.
{"series": "Ideal strengths of Co2Si-type Ni2Si", "what_changes": "the load", "about": "These values are gathered from the members' own records, and the series may have further members that aren't given here. A pair of members is compared in the methods that have both. The methods disagree on it if two put it in opposite orders, each by more than any stated margin, and it's otherwise too close to tell if one is within that margin. Signs are counted likewise. A percentage is null where the mean size is within the margin. Agreement between methods doesn't show that they're right.", "quantities": [{"quantity": "the peak stress, in GPa", "methods_and_checks": [{"for": ["tension along [0 0 1]", "tension along [0 1 0]", "tension along [1 0 0]"], "about": "The ideal strength is the first peak of the true stress against the engineering strain, along a path that keeps the cell's periodicity and the symmetry that the load leaves. It is an upper bound for a crystal with no defects, and real ones usually fail far below it. Each functional followed its own path in VASP 6.6.1 (a patched build). On the cases calculated so far, the main method missed its check against published measurements, most of them taken from abstracts or at second hand: the limit in tension should be at least the strength of the best whiskers, nanowires and sheets, and was 2.4 times that at the median of 31 axes. But it was over 10% below in 5, mostly fcc metals along [1 1 0], whose measurements are themselves doubtful. Over all, the order was right in 84% of the pairs whose measurements differ by over 30%."}, {"for": ["shear on (0 1 0) along [0 0 1]", "shear on (0 1 0) along [1 0 0]", "shear on (1 0 1) along [0 1 0]"], "about": "The ideal strength is the first peak of the true stress against the engineering strain, along a path that keeps the cell's periodicity and the symmetry that the load leaves. It is an upper bound for a crystal with no defects, and real ones usually fail far below it. Each functional followed its own path in VASP 6.6.1 (a patched build). On the cases calculated so far, the main method missed its check against published measurements, most of them taken from abstracts or at second hand: a crystal's lowest limit in shear differed from the stress at an indenter's first pop-in by 38% (1.9 GPa) at the median of 22 crystals, and was the higher in 12, and the order was right in 83% of the pairs whose measurements differ by over 30%."}], "members": [{"member": "tension along [0 0 1]", "r2SCAN": 16.2, "PBEsol": 14.4, "RPBE": 13.0}, {"member": "tension along [0 1 0]", "note": "In r²SCAN the path becomes unstable at about 8.2% strain and 19.4 GPa, which is 96% of its highest stress, by a long elastic wave that runs along about (1, 0, 0) in x, y and z and moves the atoms along (0, 0, 1). Beyond that the crystal would leave this path. It may fail there, or turn into a less symmetric form that carries more, which wasn't followed.", "r2SCAN": 20.2, "PBEsol": 19.2, "RPBE": 18.0}, {"member": "tension along [1 0 0]", "r2SCAN": 4.74, "PBEsol": 5.95, "RPBE": 3.15}, {"member": "shear on (0 1 0) along [0 0 1]", "r2SCAN": 6.39, "PBEsol": 6.2, "RPBE": 5.45}, {"member": "shear on (0 1 0) along [1 0 0]", "r2SCAN": 6.95, "PBEsol": 6.45, "RPBE": 5.86}, {"member": "shear on (1 0 1) along [0 1 0]", "r2SCAN": 9.51, "PBEsol": 8.47, "RPBE": 8.24}], "agreement": {"margin": 0.2, "all methods": {"on_each_member's_sign": {"agree": 6, "disagree": 0}, "on_each_pair's_order": {"agree": 15, "disagree": 0}}, "PBEsol against r2SCAN": {"on_each_member's_sign": {"agree": 6, "disagree": 0}, "on_each_pair's_order": {"agree": 15, "disagree": 0}, "mean_difference": -0.553, "mean_absolute_difference_as_percent_of_the_mean_size": 9.0, "mean_absolute_difference_in_changes_between_members_as_percent_of_their_mean_size": 16.6}, "RPBE against r2SCAN": {"on_each_member's_sign": {"agree": 6, "disagree": 0}, "on_each_pair's_order": {"agree": 15, "disagree": 0}, "mean_difference": -1.71, "mean_absolute_difference_as_percent_of_the_mean_size": 16.1, "mean_absolute_difference_in_changes_between_members_as_percent_of_their_mean_size": 13.7}}}, {"quantity": "the strain at the peak, in per cent", "methods_and_checks": [{"for": ["tension along [0 0 1]", "tension along [0 1 0]", "tension along [1 0 0]"], "about": "The ideal strength is the first peak of the true stress against the engineering strain, along a path that keeps the cell's periodicity and the symmetry that the load leaves. It is an upper bound for a crystal with no defects, and real ones usually fail far below it. Each functional followed its own path in VASP 6.6.1 (a patched build). On the cases calculated so far, the main method missed its check against published measurements, most of them taken from abstracts or at second hand: the limit in tension should be at least the strength of the best whiskers, nanowires and sheets, and was 2.4 times that at the median of 31 axes. But it was over 10% below in 5, mostly fcc metals along [1 1 0], whose measurements are themselves doubtful. Over all, the order was right in 84% of the pairs whose measurements differ by over 30%."}, {"for": ["shear on (0 1 0) along [0 0 1]", "shear on (0 1 0) along [1 0 0]", "shear on (1 0 1) along [0 1 0]"], "about": "The ideal strength is the first peak of the true stress against the engineering strain, along a path that keeps the cell's periodicity and the symmetry that the load leaves. It is an upper bound for a crystal with no defects, and real ones usually fail far below it. Each functional followed its own path in VASP 6.6.1 (a patched build). On the cases calculated so far, the main method missed its check against published measurements, most of them taken from abstracts or at second hand: a crystal's lowest limit in shear differed from the stress at an indenter's first pop-in by 38% (1.9 GPa) at the median of 22 crystals, and was the higher in 12, and the order was right in 83% of the pairs whose measurements differ by over 30%."}], "members": [{"member": "tension along [0 0 1]", "r2SCAN": 18.8, "PBEsol": 14.4, "RPBE": 20.0}, {"member": "tension along [0 1 0]", "note": "In r²SCAN the path becomes unstable at about 8.2% strain and 19.4 GPa, which is 96% of its highest stress, by a long elastic wave that runs along about (1, 0, 0) in x, y and z and moves the atoms along (0, 0, 1). Beyond that the crystal would leave this path. It may fail there, or turn into a less symmetric form that carries more, which wasn't followed.", "r2SCAN": 9.1, "PBEsol": 8.8, "RPBE": 10.0}, {"member": "tension along [1 0 0]", "r2SCAN": 6.6, "PBEsol": 7.5, "RPBE": 6.2}, {"member": "shear on (0 1 0) along [0 0 1]", "r2SCAN": 17.5, "PBEsol": 19.8, "RPBE": 17.5}, {"member": "shear on (0 1 0) along [1 0 0]", "r2SCAN": 13.1, "PBEsol": 19.7, "RPBE": 17.5}, {"member": "shear on (1 0 1) along [0 1 0]", "r2SCAN": 17.5, "PBEsol": 15.8, "RPBE": 18.8}], "agreement": {"margin": 2.0, "all methods": {"on_each_member's_sign": {"agree": 6, "disagree": 0}, "on_each_pair's_order": {"agree": 8, "disagree": 3, "too_close_to_tell": 4}}, "PBEsol against r2SCAN": {"on_each_member's_sign": {"agree": 6, "disagree": 0}, "on_each_pair's_order": {"agree": 8, "disagree": 2, "too_close_to_tell": 5}, "mean_difference": 0.567, "mean_absolute_difference_as_percent_of_the_mean_size": 19.6, "mean_absolute_difference_in_changes_between_members_as_percent_of_their_mean_size": 75.3}, "RPBE against r2SCAN": {"on_each_member's_sign": {"agree": 6, "disagree": 0}, "on_each_pair's_order": {"agree": 10, "disagree": 0, "too_close_to_tell": 5}, "mean_difference": 1.23, "mean_absolute_difference_as_percent_of_the_mean_size": 9.9, "mean_absolute_difference_in_changes_between_members_as_percent_of_their_mean_size": 31.1}}}]}